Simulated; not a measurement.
{"material": "P-3m1 CaMg₂Sb₂(0001) on I4/mmm CaO₂(001)", "family": "junctions of semiconductors and insulators", "design": {"substrate": "CaO2", "film": "CaMg2Sb2", "fit": 1}, "method": "One abrupt interface between two stoichiometric slabs in vacuum, at 0 K, with the film strained to the substrate. Indices are on the axes of each space group's standard setting. Each crystal was relaxed beforehand in r²SCAN+rVV10 in VASP. The learned potential PET-MAD ranked its faces and endings, and with D3 chose the arrangement, and but for magnetic metals and some other magnets set the film's thinning and inner displacements and each slab's far face, which DFT holds as they are. r²SCAN+rVV10 in our DFT code (PAW, 480 eV, dipole correction) relaxed up to 6 Å on each side of the interface, and the same atoms of each slab alone, for up to three pairs of endings. The values are those of the pair with the highest work of separation less the cost of its two cuts, which is the potential's less what the bare slabs gain in DFT. Band edges are those of the unstrained bulk crystals in HSE06, plus any spin–orbit shift from r²SCAN in VASP, lined up by the atoms' potentials in each slab's middle, and followed to the interface along any field there.", "check_against_measurements": {"summary": "The valence offsets were compared with published measurements on 103 pairs, whatever face was measured, and the conduction offsets on 40, many of them derived from measured gaps. They were 0.91 and 0.93 eV off (root mean square). Half of the valence offsets were within 0.38 eV, but 19 missed by over 1 eV, and the worst by 3.9 eV. Sorted afterwards, those with a face that is said to be made neutral by a partly filled plane, or with a warning of a field, did no better than predicting no change, and those with a gap of over 6 eV were about 1.2 eV off. The work and the dipole are unchecked. About a fifth of the library was added after this comparison: most of its magnets, ordered alloys and semimetals, every crystal of over 24 atoms, and those with Pr, Nd or a noble gas.", "properties": {"valence offset": {"bar": "missed, with a mean error in a change of 0.92 eV, against a bar of 0.35 and 1.76 for predicting no change", "least_change_taken_as_resolved": "0.95 eV"}, "conduction offset": {"bar": "missed, with a mean error in a change of 0.70 eV, against a bar of 0.35 and 1.42 for predicting no change", "least_change_taken_as_resolved": "0.95 eV"}}}, "known_limit": "Our DFT code often warns that a k-mesh, which is shifted off Γ, lacks the crystal's symmetry. For 107 bulk crystals with that warning, the HSE06 gaps were within 0.1 eV of VASP's. Its effect on the slabs is untested.", "warnings": ["Nothing tests how far the two crystals would react in time, or whether this interface could be grown. Other faces, endings or oxygen contents can give very different values."], "caution": "Some of these results are doubtful; see the notes after them.", "substrate": {"formula": "CaO2", "space_group": "I4/mmm", "lattice_lengths_A": [3.273, 3.273, 6.634], "face": "(001)", "cells_in_the_ending": 1, "outer_planes_before_relaxing": "O, Ca at 0.8 Å, O at 1.5 Å", "on_the_relaxed_bare_face": "each element's outermost atom lies at a depth of 0.0 Å for O and 0.8 Å for Ca", "hse06_gap_eV": 5.11, "r2scan_rvv10_gap_without_spin_orbit_coupling_eV": 3.51, "spin_orbit_coupling_included": false, "bare_ionisation_energy_eV": 6.44, "bare_electron_affinity_eV": 1.33}, "film": {"formula": "CaMg2Sb2", "space_group": "P-3m1", "lattice_lengths_A": [4.652, 4.652, 7.538], "face": "(0001)", "cells_in_the_ending": 1, "outer_planes_before_relaxing": "Mg, Sb at 0.9 Å, Ca at 2.8 Å", "on_the_relaxed_bare_face": "each element's outermost atom lies at a depth of 0.0 Å for Mg, 0.7 Å for Sb and 2.7 Å for Ca", "note": "The lattice lengths are the unstrained crystal's, and the bare levels the strained film's.", "hse06_gap_eV": 1.17, "r2scan_rvv10_gap_without_spin_orbit_coupling_eV": 1.15, "spin_orbit_coupling_included": true, "bare_ionisation_energy_eV": 3.54, "bare_electron_affinity_eV": 2.37}, "fit": "3 cells of CaMg₂Sb₂(0001) on 5 of CaO₂(001), with [11-20] along [110], in 53.6 Å² and 135 atoms; the film is strained by −0.5% and −4.2% in the plane and +1.5% along its normal", "values": {"valence_offset_eV": 2.66, "conduction_offset_eV": -1.28, "work_of_separation_J_per_m2": 2.31, "shortest_distance_across_A": 1.89, "interface_dipole_eV": -0.24, "alignment": "straddling (type I), with the lower conduction edge in CaMg₂Sb₂ and the higher valence edge in CaMg₂Sb₂"}, "standard_errors": {}, "definitions": {"valence_offset_eV": "The film's valence edge less the substrate's.", "conduction_offset_eV": "The film's conduction edge less the substrate's.", "work_of_separation_J_per_m2": "The energy to part the interface into two relaxed slabs, with the film still strained.", "shortest_distance_across_A": "The shortest distance between an atom of the substrate and one of the film.", "interface_dipole_eV": "How far joining raises the film's levels against the substrate's, from where a common vacuum level puts them."}, "search": ["the learned potential PET-MAD, with D3's dispersion, relaxed 32 placings, and has a work of separation of 2.33 J/m² for this one", "CaO₂ ends, before relaxing and in one cell of its face, in O, Ca at 0.8 Å, O at 1.5 Å", "CaMg₂Sb₂ ends, before relaxing and in one cell of its face, in Mg, Sb at 0.9 Å, Ca at 2.8 Å"], "other_endings": [], "bonding": "shortest distance across 1.89 Å (Mg–O, the film's atom first); contacts within 1.17 times their covalent radii and 0.7 Å of both atoms' shortest: Mg–O 9.3 per nm² at 1.89–2.02 Å, Sb–O 3.7 per nm² at 1.95–1.99 Å", "structure": {"cell_A": [[3.273, 3.273, 0.0], [-9.819, 6.546, 0.0], [0.0, 0.0, 56.0]], "symbols": "O Ca O O Ca O O Ca O O Ca O O Ca O O Ca O O Ca O O Ca O O Ca O O Ca O O Ca O O Ca O O Ca O O Ca O O Ca O O Ca O O Ca O O Ca O O Ca O O Ca O O Ca O O Ca O O Ca O O Ca O O Ca O O Ca O O Ca O O Ca O O Ca O O Ca O Mg Sb Ca Sb Mg Mg Sb Ca Sb Mg Mg Sb Ca Sb Mg Mg Sb Ca Sb Mg Mg Sb Ca Sb Mg Mg Sb Ca Sb Mg Mg Sb Ca Sb Mg Mg Sb Ca Sb Mg Mg Sb Ca Sb Mg", "substrate_atoms": 90, "positions_from_the_learned_potential_A": [[-6.55, 6.54, 7.48], [-4.91, 8.18, 8.31], [-6.55, 6.54, 8.99], [-4.92, 8.19, 10.85], [-6.56, 6.55, 11.61], [-4.91, 8.18, 12.34], [-6.55, 6.55, 14.16], [-4.91, 8.18, 14.91], [-6.55, 6.55, 15.66], [-4.91, 8.18, 17.47], [-6.55, 6.55, 18.23], [-4.91, 8.18, 18.98], [-6.55, 6.55, 20.79], [-4.91, 8.2, 21.39], [-6.47, 6.58, 22.29], [-5.01, 8.25, 24.47], [-6.56, 6.54, 24.68], [-4.42, 8.13, 25.84], [-3.28, 3.26, 7.48], [-1.64, 4.9, 8.31], [-3.27, 3.27, 8.99], [-1.65, 4.91, 10.85], [-3.28, 3.27, 11.61], [-1.64, 4.91, 12.34], [-3.27, 3.27, 14.16], [-1.64, 4.91, 14.91], [-3.27, 3.27, 15.66], [-1.64, 4.91, 17.47], [-3.27, 3.27, 18.23], [-1.64, 4.91, 18.98], [-3.27, 3.27, 20.79], [-1.63, 4.94, 21.66], [-3.35, 3.42, 22.26], [-1.67, 4.95, 24.22], [-3.21, 3.22, 24.52], [-2.94, 2.73, 26.73], [-3.28, 6.54, 7.48], [-4.91, 4.9, 8.31], [-3.27, 6.54, 8.99], [-4.92, 4.91, 10.85], [-3.28, 6.55, 11.61], [-4.91, 4.91, 12.34], [-3.27, 6.55, 14.16], [-4.91, 4.91, 14.91], [-3.27, 6.55, 15.66], [-4.91, 4.91, 17.47], [-3.27, 6.55, 18.23], [-4.91, 4.91, 18.98], [-3.27, 6.55, 20.79], [-4.9, 4.92, 21.34], [-3.31, 6.71, 22.27], [-4.94, 4.89, 24.27], [-3.23, 6.48, 24.58], [-4.71, 5.08, 25.75], [-6.55, 9.81, 7.48], [-8.19, 8.18, 8.31], [-6.55, 9.81, 8.99], [1.62, 1.64, 10.85], [3.26, 3.27, 11.61], [1.64, 1.64, 12.34], [0.0, 0.0, 14.16], [1.64, 1.64, 14.91], [0.0, 0.0, 15.66], [1.64, 1.64, 17.47], [0.0, 0.0, 18.23], [1.64, 1.64, 18.98], [0.0, 0.0, 20.79], [1.65, 1.65, 21.4], [-9.67, 6.5, 22.29], [1.58, 1.71, 24.3], [-0.14, 0.18, 24.81], [-7.82, 8.15, 25.75], [-0.0, 3.26, 7.48], [-1.64, 1.63, 8.31], [-0.0, 3.27, 8.99], [-1.65, 1.64, 10.85], [-0.01, 3.27, 11.61], [-1.64, 1.64, 12.34], [-0.0, 3.27, 14.16], [-1.64, 1.64, 14.91], [-0.0, 3.27, 15.66], [-1.64, 1.64, 17.47], [-0.0, 3.27, 18.23], [-1.64, 1.64, 18.98], [-0.0, 3.27, 20.79], [-1.61, 1.64, 21.7], [0.09, 3.24, 22.27], [-1.64, 1.65, 24.12], [-0.12, 3.4, 24.5], [-0.57, 1.06, 27.02], [-2.72, 5.91, 48.52], [-3.48, 3.39, 47.83], [-5.28, 5.2, 45.86], [-2.75, 5.94, 44.0], [-3.5, 3.41, 43.03], [-2.73, 5.92, 41.08], [-3.48, 3.4, 40.11], [-5.3, 5.21, 38.23], [-2.75, 5.94, 36.35], [-3.5, 3.41, 35.38], [-2.73, 5.92, 33.43], [-3.49, 3.36, 32.46], [-5.29, 5.24, 30.64], [-2.81, 6.06, 28.85], [-4.12, 4.1, 27.38], [-1.63, 1.54, 48.52], [0.89, 2.3, 47.83], [-0.92, 4.11, 45.86], [-1.66, 1.57, 44.0], [0.87, 2.32, 43.03], [-1.64, 1.55, 41.08], [0.88, 2.3, 40.11], [-0.93, 4.12, 38.23], [-1.66, 1.57, 36.35], [0.87, 2.32, 35.38], [-1.64, 1.55, 33.43], [0.86, 2.34, 32.42], [-1.1, 4.08, 30.48], [-2.14, 1.6, 28.1], [1.05, 1.99, 27.45], [-7.09, 7.0, 48.52], [-4.57, 7.75, 47.83], [-6.38, 9.57, 45.86], [-7.11, 7.03, 44.0], [-4.59, 7.78, 43.03], [-7.1, 7.01, 41.08], [-4.57, 7.76, 40.11], [-6.39, 9.58, 38.23], [-7.11, 7.03, 36.35], [-4.59, 7.78, 35.38], [-7.1, 7.01, 33.43], [-4.57, 7.76, 32.54], [-6.28, 9.56, 30.67], [-7.08, 7.12, 28.98], [-4.66, 7.95, 27.8]], "relaxed_positions_A": [[-6.55, 6.54, 7.48], [-4.91, 8.18, 8.31], [-6.55, 6.54, 8.99], [-4.92, 8.19, 10.85], [-6.56, 6.55, 11.61], [-4.91, 8.18, 12.34], [-6.55, 6.55, 14.16], [-4.91, 8.18, 14.91], [-6.55, 6.55, 15.66], [-4.91, 8.18, 17.47], [-6.55, 6.55, 18.23], [-4.91, 8.18, 18.98], [-6.55, 6.55, 20.79], [-4.9, 8.21, 21.45], [-6.49, 6.6, 22.28], [-4.97, 8.26, 24.4], [-6.52, 6.56, 24.73], [-4.44, 8.15, 25.8], [-3.28, 3.26, 7.48], [-1.64, 4.9, 8.31], [-3.27, 3.27, 8.99], [-1.65, 4.91, 10.85], [-3.28, 3.27, 11.61], [-1.64, 4.91, 12.34], [-3.27, 3.27, 14.16], [-1.64, 4.91, 14.91], [-3.27, 3.27, 15.66], [-1.64, 4.91, 17.47], [-3.27, 3.27, 18.23], [-1.64, 4.91, 18.98], [-3.27, 3.27, 20.79], [-1.63, 4.92, 21.76], [-3.38, 3.42, 22.25], [-1.69, 4.94, 24.17], [-3.24, 3.21, 24.51], [-3.01, 2.82, 26.7], [-3.28, 6.54, 7.48], [-4.91, 4.9, 8.31], [-3.27, 6.54, 8.99], [-4.92, 4.91, 10.85], [-3.28, 6.55, 11.61], [-4.91, 4.91, 12.34], [-3.27, 6.55, 14.16], [-4.91, 4.91, 14.91], [-3.27, 6.55, 15.66], [-4.91, 4.91, 17.47], [-3.27, 6.55, 18.23], [-4.91, 4.91, 18.98], [-3.27, 6.55, 20.79], [-4.9, 4.93, 21.36], [-3.31, 6.7, 22.27], [-4.95, 4.89, 24.24], [-3.23, 6.49, 24.61], [-4.74, 5.1, 25.71], [-6.55, 9.81, 7.48], [-8.19, 8.18, 8.31], [-6.55, 9.81, 8.99], [1.62, 1.64, 10.85], [3.26, 3.27, 11.61], [1.64, 1.64, 12.34], [0.0, 0.0, 14.16], [1.64, 1.64, 14.91], [0.0, 0.0, 15.66], [1.64, 1.64, 17.47], [0.0, 0.0, 18.23], [1.64, 1.64, 18.98], [0.0, 0.0, 20.79], [1.64, 1.66, 21.41], [-9.68, 6.51, 22.28], [1.63, 1.75, 24.39], [-0.12, 0.23, 24.71], [-7.59, 8.25, 25.78], [-0.0, 3.26, 7.48], [-1.64, 1.63, 8.31], [-0.0, 3.27, 8.99], [-1.65, 1.64, 10.85], [-0.01, 3.27, 11.61], [-1.64, 1.64, 12.34], [0.0, 3.27, 14.16], [-1.64, 1.64, 14.91], [0.0, 3.27, 15.66], [-1.64, 1.64, 17.47], [0.0, 3.27, 18.23], [-1.64, 1.64, 18.98], [0.0, 3.27, 20.79], [-1.64, 1.64, 21.75], [0.08, 3.19, 22.28], [-1.71, 1.64, 24.04], [-0.17, 3.36, 24.66], [-0.4, 1.73, 26.59], [-2.73, 5.96, 48.62], [-3.48, 3.43, 47.93], [-5.29, 5.25, 45.96], [-2.75, 5.98, 44.1], [-3.5, 3.46, 43.13], [-2.74, 5.97, 41.18], [-3.49, 3.44, 40.21], [-5.3, 5.26, 38.33], [-2.75, 5.98, 36.45], [-3.5, 3.46, 35.48], [-2.74, 5.97, 33.53], [-3.49, 3.41, 32.54], [-5.3, 5.29, 30.71], [-2.83, 6.1, 28.86], [-4.16, 4.16, 27.4], [-1.64, 1.59, 48.62], [0.88, 2.34, 47.93], [-0.92, 4.16, 45.96], [-1.66, 1.62, 44.1], [0.86, 2.37, 43.13], [-1.65, 1.6, 41.18], [0.88, 2.35, 40.21], [-0.94, 4.17, 38.33], [-1.66, 1.62, 36.45], [0.86, 2.37, 35.48], [-1.65, 1.6, 33.53], [0.85, 2.39, 32.51], [-1.11, 4.15, 30.57], [-1.89, 1.77, 27.9], [1.24, 2.18, 27.42], [-7.09, 7.05, 48.62], [-4.57, 7.8, 47.93], [-6.38, 9.61, 45.96], [-7.12, 7.07, 44.1], [-4.59, 7.82, 43.13], [-7.1, 7.06, 41.18], [-4.58, 7.81, 40.21], [-6.39, 9.62, 38.33], [-7.12, 7.07, 36.45], [-4.59, 7.82, 35.48], [-7.1, 7.06, 33.53], [-4.57, 7.81, 32.63], [-6.3, 9.58, 30.78], [-7.12, 7.13, 29.0], [-4.7, 7.97, 27.77]], "largest_force_eV_per_A": 0.02}, "notes_on_the_results": {"warnings": ["The joined cell has rearranged, moving an atom of O in CaO₂ by 2.5 Å, and another search could end elsewhere.", "The crystals have begun to react or mix, and the values include that. These atoms have lost at least half of their shortest bonds to their own crystal, and are bonded to the other: 2 O of CaO₂ (from O to Mg)."]}, "run_times": ["structure search with the learned potential PET-MAD and D3 (135 atoms): 212 s on 16 vCPUs (Intel Xeon).", "r²SCAN+rVV10 potentials and edges of a bulk crystal in our DFT code, 2 runs (3 to 5 atoms): 4 to 6 s each on 16 vCPUs (AMD EPYC, Intel Xeon).", "HSE06 band edges of a bulk crystal in our DFT code, 2 runs (3 to 5 atoms): 6 to 7 s each on 16 vCPUs (AMD EPYC).", "r²SCAN+rVV10 relaxation of a slab in our DFT code, 4 runs (45 to 135 atoms): 39 to 1,251 s each on 16 vCPUs (AMD EPYC, Intel Xeon).", "r²SCAN+rVV10 single point of a slab in our DFT code, 3 runs (45 to 135 atoms): 29 to 356 s each on 16 vCPUs (AMD EPYC, Intel Xeon)."]}